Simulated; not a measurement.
{"material": "P6₃/mmc MoSe₂(0001) on Fm-3m LaAs(100)", "family": "junctions of semiconductors and insulators", "design": {"substrate": "LaAs", "film": "MoSe2", "fit": 1}, "method": "Our DFT code. r²SCAN+rVV10 with PAW at 480 eV and a dipole correction, on two stoichiometric slabs that meet at one interface, in vacuum. A metal's slab is about 12 Å thick, and another's about 18 to 22 Å, or less in the densest crystals. The learned potential PET-MAD, with D3, thins the strained film, relaxes each slab's far face, and searches the placings of a few stored endings. It moves a magnetic metal, and some other magnets, only as a whole, and those thin as a usual metal does. For up to three pairs of endings, DFT then relaxes up to 6 Å on each side of the interface, with the rest of the film rigid, and the same atoms of each slab alone. The values are those of the pair with the highest work of separation less the cost of its two cuts, which is the potential's less what the bare slabs gain in DFT. Band edges are the unstrained bulk crystals' in HSE06, plus spin–orbit shifts from r²SCAN in VASP where an element is as heavy as Cu (in a magnet, only with Se, Br, Te or I). They are lined up by the atoms' potentials in each slab's middle, and followed to the interface along any field there. Where a metal's carriers enter r²SCAN's own bands, they are read just behind the relaxed atoms. The crystals were relaxed once beforehand in VASP's r²SCAN+rVV10, and PET-MAD ranked their faces.", "check_against_measurements": {"summary": "The valence offsets were compared with published measurements on 103 pairs, whatever face was measured, and the conduction offsets on 40, many of them derived from measured gaps. They were 0.91 and 0.93 eV off (root mean square). Half of the valence offsets were within 0.38 eV, but 19 missed by over 1 eV, and the worst by 3.9 eV. Sorted afterwards, those with a face that is said to be made neutral by a partly filled plane, or with a warning of a field, did no better than predicting no change, and those with a gap of over 6 eV were about 1.2 eV off. The work and the dipole are unchecked. About a fifth of the library was added after this comparison: most of its magnets, ordered alloys and semimetals, every crystal of over 24 atoms, and those with Pr, Nd or a noble gas.", "properties": {"valence offset": {"bar": "missed, with a mean error in a change of 0.92 eV, against a bar of 0.35 and 1.76 for predicting no change", "least_change_taken_as_resolved": "0.95 eV"}, "conduction offset": {"bar": "missed, with a mean error in a change of 0.70 eV, against a bar of 0.35 and 1.42 for predicting no change", "least_change_taken_as_resolved": "0.95 eV"}}}, "known_limit": "Our DFT code often warns that a k-mesh, which is shifted off Γ, lacks the crystal's symmetry. For 107 bulk crystals with that warning, the HSE06 gaps were within 0.1 eV of VASP's. Its effect on the slabs is untested.", "no_result": "LaAs has no gap in HSE06 with spin–orbit coupling.", "run_times": ["structure search with the learned potential PET-MAD and D3 (240 atoms): 228 s on 16 vCPUs (AMD EPYC).", "r²SCAN+rVV10 potentials and edges of a bulk crystal in our DFT code, 2 runs (2 to 6 atoms): 5 s each on 16 vCPUs (AMD EPYC).", "HSE06 band edges of a bulk crystal in our DFT code, 2 runs (2 to 6 atoms): 5 to 9 s each on 16 vCPUs (AMD EPYC)."]}